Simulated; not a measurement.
{"formula": "LaAu2InSn", "space_group": "P4/nmm", "property": "plasma frequency and Fermi velocity", "method": {"name": "r²SCAN", "program": "The DFT code and BoltzTraP2 26.3.1", "known_error": "In our tests on 28 metals, its plasma frequencies missed the measured ones by 13% in the median and were mostly too high, most of all in the magnets Fe and FeSn, at 1.7 and 2.6 times the measured."}, "notes": ["BoltzTraP2 interpolated the bands from 225 irreducible k-points. The sums over the Fermi surface are at 300 K, without spin–orbit coupling. The plasma frequency is Drude's, unscreened. All electrons are taken to have one mean free path λ, which isn't calculated. Correlations that make electrons heavier are left out."], "structure": {"origin_choice": 2, "cell": {"a": 4.612, "c": 11.358}, "sites": [["La", "2c", 0.25, 0.25, 0.2366], ["Au", "2a", 0.75, 0.25, 0], ["Au", "2c", 0.25, 0.25, 0.6357], ["In", "2b", 0.75, 0.25, 0.5], ["Sn", "2c", 0.25, 0.25, 0.8676]], "relaxed_in": "r²SCAN", "starting_structure": "a guess, made by putting other elements into a known structure and scaling its cell"}, "values": {"plasma_frequency_eV": 4.63, "rms_fermi_velocity_1e5_m_per_s": 7.21, "resistivity_times_mean_free_path_1e-16_ohm_m2": 18.2, "lowest_plasma_frequency_eV": 4.27, "highest_plasma_frequency_eV": 4.79, "resistivity_times_mean_free_path_along_best_axis_1e-16_ohm_m2": 16.6, "resistivity_times_mean_free_path_along_worst_axis_1e-16_ohm_m2": 22.9}, "ground_state": {"method": "r²SCAN", "program": "dft", "energy_above_hull_meV_per_atom": 0, "magnetic_order": "none"}, "notes_on_the_results": {"notes": ["The plasma frequency is 4.79 eV in the ab plane and 4.27 along c, with a root mean square of 4.63.", "The resistivity times λ is 16.6 × 10⁻¹⁶ Ω m² in the ab plane and 22.9 along c, with a harmonic mean of 18.2."]}, "run_times": {"this_property": ["r²SCAN single point with band energies (10 atoms, 196 k-points, bands at 40 k-points): 18 s on 4 vCPUs (AMD EPYC).", "r²SCAN single point with band energies, 4 runs (10 atoms, 196 k-points): from 8 s (bands at 92 k-points) to 20 s (bands at 320 k-points) on 16 vCPUs (AMD EPYC), summing to 54 s.", "BoltzTraP2, band interpolation and Boltzmann transport, 3 runs (10 atoms, 5 bands): from 6 s (40 irreducible k-points) to 7 s (225 irreducible k-points) on 4 vCPUs, summing to 19 s.", "Together these used 17 vCPU-minutes."]}}